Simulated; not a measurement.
{"formula": "V5Mo2", "space_group": "C2/m", "property": "Bader charges", "method": {"name": "r²SCAN, with Bader's analysis of the density", "program": "our DFT code", "known_error": "In our tests on over 100 crystals, our DFT code's and VASP's mean charges of an element differed by 0.01 e in the median, and by about 0.3 e at most, in perchlorates, where our DFT code's match a calculation with all the electrons."}, "notes": ["Sites are numbered by element in the order of the structure's list, and are given only where an element's atoms differ by 0.05 e or more.", "A Bader charge is not an oxidation state: in a salt it's usually smaller, and in an alloy it also counts how the atoms share the space.", "Our own script averages the atoms' charges, and gives any maximum of the density on a bond between two like atoms of a non-metal or metalloid to those atoms.", "Electrons between the atoms, as in an electride, count as an atom's unless the density has a maximum there."], "structure": {"cell": {"a": 9.118, "b": 4.199, "c": 5.126, "beta": 97.94}, "sites": [["V", "2a", 0, 0, 0], ["V", "4i", 0.1474, 0, 0.5698], ["V", "4i", 0.289, 0, 0.1352], ["Mo", "4i", 0.4273, 0, 0.7111]], "relaxed_in": "r²SCAN", "starting_structure": "a guess, made by putting other elements into another crystal's structure, and relaxing or resizing it with learned potentials"}, "values": {"mean_charges_e": {"V": 0.37, "Mo": -0.93}, "charges_of_unlike_sites_e": {"V1": 0.4, "V2": 0.41, "V3": 0.32}, "mean_basin_volumes_Å3": {"V": 12.0, "Mo": 18.6}}, "ground_state": {"method": "r²SCAN", "program": "our DFT code", "energy_above_hull_meV_per_atom": 4, "magnetic_order": "none"}, "run_times": {"this_property": ["Our DFT code, r²SCAN single point with Bader charges (7 atoms, 960 k-points): 17 s on 16 vCPUs (AMD EPYC)."]}}